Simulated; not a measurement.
{"property": "local vibrational modes of a defect", "host": "wurtzite AlN", "formula": "AlN", "defect": "C on a site of N paired with an interstitial H", "symbol": "C_N–H_i", "charge": "+4", "space_group_of_the_host": "P6_3mc", "series": ["Local modes of an interstitial H paired with another defect, in wurtzite AlN", "Local modes of C_N–H_i in wurtzite AlN, by charge", "Local modes of C_N–H_i(+4) across hosts"], "method": "Every value is calculated by DFT, and not measured, in the plane-wave PAW program VASP 6.6.1, and is in the meta-GGA r²SCAN unless it's under another method's name. The cell has 72 sites, on the lattice of r²SCAN in our DFT code, with one mean-value k-point, a cutoff of 500 eV and the PAW files Al, C_GW_new, H_GW and N_GW_new. Its charge has a uniform background, and its forces no correction for that. Each run began with a rough one in PBEsol, from neutral atoms, whose mismatch in charge can set off a BRMIX warning there. The form and spin that it starts from were the lowest at this charge in HSE06, in a search of many sites, shapes and spins in our DFT code, on an earlier build, in which this charge is stable for some Fermi levels. That leaves out states whose carrier spreads into the host's bands. Such a search misses a lower form in about 4% of cases. r²SCAN relaxed that start, and moved each light atom (H#1 and C#2) by ±0.02 Å along three axes. The other force constants began as the perfect supercell's in r²SCAN, with guessed springs for new bonds. Those that a local mode needs were then calculated, by further moves along it, until at least 95% of it lay along calculated moves. That analysis is by our own code. To compare methods, the screened hybrid HSE06 and the GGAs PBEsol and RPBE were each set to relax the defect in that cell, and to move it there along the highest of those modes, up to three (only the highest of a degenerate set), allowing for a small change in their shape. All keep that one lattice. Each method's own would change its values. A stretch's anharmonic levels solve Schrödinger's equation on r²SCAN's curve along that mode alone. That leaves out its coupling to bends, rotation and the neighbours' own motion, which matters most for H between two atoms or in a strong hydrogen bond. There is no dispersion term, spin–orbit coupling, temperature or zero-point expansion of the lattice.", "lab_check": "For modes of H, r²SCAN passed a check against 43 measured lines, mostly stretches, in Si, Ge, III–V and II–VI compounds and oxides. Taking the anharmonic fundamental where one is given, it was 3.3% off on average and 12% at worst, and its changes between defects in one host were 15% off, with the right sign in all 61 that were over 3%. Ten of those stretches have only a harmonic value, which was 5% too high on average. With the same anharmonic shifts, HSE06 was about 4% off (mostly too high), PBEsol 6% (mostly too low) and RPBE 3%. For modes of heavier atoms, r²SCAN passed a check against 45 measured lines in semiconductors, with none in an oxide. It found no mode for one. Its harmonic values of the rest were 2.0% off on average and 9% at worst, and its changes between defects in one host were 8% off, with the right sign in 269 of the 270 that were over 3%. HSE06 was about 2% off, and PBEsol and RPBE 3 to 4% too low. Over both H and heavier atoms, 45 isotope shifts were 4.6% off. Most of the measured lines were read in abstracts, reviews and tables, and no mode in a gap of the host's bands was among them.", "known_error": "In 95 defects in oxides, nitrides and other crystals with wide gaps, a cell of about twice this size changed local modes by 0.5% on average and 2.6% at most, but for one that relaxed otherwise. A 2×2×2 k-mesh changed those of about 120 defects by 0.2% on average and 3% at most. Harder PAW files at 950 eV changed 115 defects' modes by 0.5% on average and 7% at most. Moving every atom changed three defects' by at most 0.2%. A mode near a band's edge can count as local in one cell and not in another, and one can be missed if it's weakly localised, above all in a gap, or if it lies mostly on a displaced neighbour. Under 1,000 cm⁻¹ HSE06's values, which come from its forces, are now and then rough. ", "definitions": "A local mode here lies outside the perfect crystal's phonon bands (over 1% above their top, or in a gap and 2.5% clear of them), and has at least 30% of its kinetic energy on the light atoms and their neighbours. The defect's other atoms may have modes of their own, which are given apart, and only where they were calculated and lie over 2% above the bands. The point group is that of the atoms within about 3 Å of the defect, to 0.05 Å. Modes that it makes degenerate are given as one, at their mean, since the cell's shape and its k-points can split them, and can lower the point group too. Wavenumbers are harmonic unless they're called anharmonic, and are for each element's commonest isotope. Whether a mode shows in infrared absorption or Raman scattering isn't calculated. A light atom's force constants and own wavenumbers are with every other atom held, along its three principal axes, and aren't lines of a spectrum. Its quartiles are those of the wavenumbers among which its kinetic energy along that axis is shared once all atoms move. Inside the host's bands these are rough, since they rest mostly on the perfect crystal's force constants, and are no sharp lines. A small v is a vacancy.", "notes": ["In the search this charge was not stable in r²SCAN, so it may not occur in equilibrium.", "In the search r²SCAN preferred a somewhat different structure, so in r²SCAN this one may be metastable."], "structure_in_r²SCAN": {"shape": "One H lies between the sites, with 1 C at 1.08 Å, 4 N at 2.06 to 2.28 Å and 3 Al at 2.21 to 2.36 Å. One C lies between the sites, with 1 H at 1.08 Å, 2 N at 1.49 to 1.64 Å and 2 Al at 1.90 to 2.25 Å. A 4-fold site of N is empty, 1.64 Å from the H and 1.58 Å from the C. Those two atoms are 1.08 Å apart. Of the host's other atoms, these have drawn together: Al–N from 3.08 to 2.20 Å and N–Al from 3.08 to 2.13 Å. Of the host's other atoms, these have drawn apart: Al–N from 1.90 to 3.04 Å.", "point_group": "C1", "atoms_Å": {"H#1": "0.000 0.000 0.000", "C#2": "1.040 -0.234 0.149", "N#3": "1.679 -0.509 -1.174", "N#4": "1.673 1.149 0.764", "Al#5": "2.075 -0.564 1.709", "Al#6": "1.782 1.391 -1.212", "Al#7": "1.828 -0.499 -4.206", "Al#8": "0.205 -1.413 -1.883"}, "largest_force_left_eV/Å": 0.009}, "electrons_in_r²SCAN": {"net_spin_μB": 0, "least_gap_within_one_spin_at_the_k_point_eV": 3.27, "energies_of_other_net_spins_above_it_unrelaxed_eV": {"2 μB": 2.91}}, "top_of_the_host's_phonon_bands_in_r²SCAN": "898 cm⁻¹, from the force constants of a perfect cell of 160 sites. Those lack the long-range field of the longest longitudinal optical waves, which may lie higher, or in a gap. Without that field a gap among the optical bands can also close, and a mode in it then isn't listed.", "local_modes": [{"r²SCAN_wavenumber_cm⁻¹": 3180, "degeneracy": 1, "lies": "254% above the host's phonon bands", "motion": "It mainly stretches C#2–H#1.", "shares_of_its_kinetic_energy": {"H#1": 0.93, "C#2": 0.07}, "moves_for_a_longest_of_1": {"H#1": "-0.96 0.24 -0.14", "C#2": "0.08 -0.02 0.01"}, "changes_of_bonds_with_those_moves": {"H#1–C#2": 1.08}, "direction_of_H#1's_move": "82° from the c axis", "isotopes_in_r²SCAN": [{"change": "D in place of H at H#1", "wavenumber_cm⁻¹": 2333, "shift_cm⁻¹": -847.0, "ratio_of_H's_to_D's": 1.363}, {"change": "¹³C in place of ¹²C at C#2", "wavenumber_cm⁻¹": 3171, "shift_cm⁻¹": -8.8}], "anharmonic_in_r²SCAN": {"fundamental_cm⁻¹": 3049, "change_from_the_harmonic_%": -4.1, "first_overtone_cm⁻¹": 5969, "fundamental_with_D_cm⁻¹": 2263, "ratio_of_H's_to_D's": 1.348, "change_in_C#2–H#1_in_Å_and_energy_in_eV": ["-0.272 2.295", "-0.136 0.421", "0.000 0.000", "0.136 0.246", "0.272 0.773", "0.408 1.389"]}, "by_method_cm⁻¹": {"r²SCAN": 3180, "HSE06": 3204, "PBEsol": 3052, "RPBE": 3115}, "methods'_range_as_%_of_their_mean": 4.8}, {"r²SCAN_wavenumber_cm⁻¹": 1344, "degeneracy": 1, "lies": "50% above the host's phonon bands", "motion": "H#1 moves across its bond to C#2: a bend, or wag.", "shares_of_its_kinetic_energy": {"H#1": 0.88, "C#2": 0.07, "N#3": 0.04}, "moves_for_a_longest_of_1": {"H#1": "-0.17 0.12 0.98", "C#2": "-0.05 0.01 -0.07", "N#3": "0.06 -0.02 -0.01"}, "direction_of_H#1's_move": "12° from the c axis", "isotopes_in_r²SCAN": [{"change": "D in place of H at H#1", "no_value": "It then mixes with other modes, or no longer counts as local."}, {"change": "¹³C in place of ¹²C at C#2", "wavenumber_cm⁻¹": 1341, "shift_cm⁻¹": -3.6}, {"change": "¹⁵N in place of ¹⁴N at N#3", "wavenumber_cm⁻¹": 1342, "shift_cm⁻¹": -1.8}], "by_method_cm⁻¹": {"r²SCAN": 1344, "HSE06": 1354, "PBEsol": 1289, "RPBE": 1309}, "methods'_range_as_%_of_their_mean": 5.0}, {"r²SCAN_wavenumber_cm⁻¹": 1149, "degeneracy": 1, "lies": "28% above the host's phonon bands", "motion": "H#1 moves across its bond to C#2: a bend, or wag.", "shares_of_its_kinetic_energy": {"H#1": 0.84, "C#2": 0.1, "N#4": 0.05}, "moves_for_a_longest_of_1": {"H#1": "-0.31 -0.95 -0.02", "C#2": "-0.05 0.07 -0.05", "N#4": "0.06 0.02 0.03"}, "direction_of_H#1's_move": "89° from the c axis", "isotopes_in_r²SCAN": [{"change": "D in place of H at H#1", "no_value": "It then mixes with other modes, or no longer counts as local."}, {"change": "¹³C in place of ¹²C at C#2", "wavenumber_cm⁻¹": 1145, "shift_cm⁻¹": -4.3}, {"change": "¹⁵N in place of ¹⁴N at N#4", "wavenumber_cm⁻¹": 1147, "shift_cm⁻¹": -2.0}], "by_method_cm⁻¹": {"r²SCAN": 1149, "HSE06": 1167, "PBEsol": 1115, "RPBE": 1122}, "methods'_range_as_%_of_their_mean": 4.5}, {"r²SCAN_wavenumber_cm⁻¹": 948, "degeneracy": 1, "lies": "6% above the host's phonon bands, but so near them that the longest longitudinal optical waves, which the cell lacks, may reach it", "motion": "It mainly stretches N#3–C#2.", "shares_of_its_kinetic_energy": {"C#2": 0.48, "N#3": 0.34, "Al#5": 0.04}, "moves_for_a_longest_of_1": {"H#1": "-0.22 -0.22 0.21", "C#2": "-0.29 0.01 0.96", "N#3": "0.42 -0.29 -0.58", "N#4": "0.14 0.04 0.03", "Al#5": "-0.13 0.06 -0.14", "Al#6": "0.00 0.12 -0.01", "Al#8": "-0.07 -0.02 0.01"}, "changes_of_bonds_with_those_moves": {"C#2–N#3": 1.72, "C#2–N#4": -0.16, "C#2–Al#5": -0.82, "C#2–Al#6": 0.76}, "direction_of_C#2's_move": "17° from the c axis", "isotopes_in_r²SCAN": [{"change": "¹³C in place of ¹²C at C#2", "wavenumber_cm⁻¹": 931, "shift_cm⁻¹": -17.0}, {"change": "¹⁵N in place of ¹⁴N at N#3", "wavenumber_cm⁻¹": 938, "shift_cm⁻¹": -10.3}]}], "light_atoms_in_r²SCAN": [{"atom": "H#1", "neighbours_Å": {"C#2": 1.077}, "principal_axes": [{"axis": "-0.96 0.24 -0.13", "force_constant_eV/Å²": 34.9, "own_wavenumber_cm⁻¹": 3069, "quartiles_cm⁻¹": [3180, 3180, 3180]}, {"axis": "-0.08 0.21 0.98", "force_constant_eV/Å²": 6.13, "own_wavenumber_cm⁻¹": 1286, "quartiles_cm⁻¹": [1340, 1340, 1340]}, {"axis": "0.26 0.95 -0.18", "force_constant_eV/Å²": 4.26, "own_wavenumber_cm⁻¹": 1073, "quartiles_cm⁻¹": [1150, 1150, 1150]}], "harmonic_zero_point_energy_saved_by_D_meV": 96}, {"atom": "C#2", "neighbours_Å": {"H#1": 1.077, "N#3": 1.495, "N#4": 1.64, "Al#5": 1.901, "Al#6": 2.246}, "principal_axes": [{"axis": "-0.94 0.21 -0.27", "force_constant_eV/Å²": 53.8, "own_wavenumber_cm⁻¹": 1105, "quartiles_cm⁻¹": [540, 770, 800]}, {"axis": "0.30 0.09 -0.95", "force_constant_eV/Å²": 28.2, "own_wavenumber_cm⁻¹": 800, "quartiles_cm⁻¹": [410, 950, 950]}, {"axis": "0.17 0.97 0.14", "force_constant_eV/Å²": 12.3, "own_wavenumber_cm⁻¹": 528, "quartiles_cm⁻¹": [350, 480, 590]}]}], "bonds_by_method_Å": {"H#1–C#2": {"r²SCAN": 1.077, "HSE06": 1.078, "PBEsol": 1.093, "RPBE": 1.084}}, "host_crystal": {"primitive_cell_Å": ["3.1071 0.0000 0.0000", "-1.5536 2.6908 0.0000", "0.0000 0.0000 4.9789"], "supercell_matrices": {"72 sites": [[-3, -1, -1], [3, 1, -1], [0, -3, 1]]}}, "run_times": ["r²SCAN relaxation, force constants and local modes, in VASP, in the small cell (73 atoms): 1,854 s on 16 vCPUs (Intel Xeon).", "HSE06 relaxation and displacements, in VASP, in the small cell (73 atoms): 960 s on 16 vCPUs (Intel Xeon).", "PBEsol relaxation and displacements, in VASP, in the small cell (73 atoms): 163 s on 16 vCPUs (AMD EPYC).", "RPBE relaxation and displacements, in VASP, in the small cell (73 atoms): 284 s on 16 vCPUs (AMD EPYC).", "r²SCAN single point at another spin, in VASP, in the small cell (73 atoms): 101 s on 16 vCPUs (Intel Xeon)."]}